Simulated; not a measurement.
{"subject": "Diffusion of Pd along the coincidence interface of Ir(111) with Ti-terminated TiN(111)", "series": ["Solutes and the host's own atoms diffusing along the coincidence interface of Ir(111) with Ti-terminated TiN(111), in which the moving element changes", "Diffusion of Pd along interfaces of Ir (fcc), in which the liner or cap changes"], "method": "Plane-wave PAW r²SCAN, at a cutoff of 570 eV, with no spin–orbit coupling, zero-point energy, tunnelling or entropy. The periodic cell has 187 sites and one defect, 10.9 Å from its images. Its size is fixed, as are the atoms at its second interface, 13.4 Å away through the Ir and 9.4 Å on the other side. The perfect crystal's cell has 108 sites, and meshes that are about as dense. A learned potential proposed the defect's forms and the hops between them, some of several atoms at once, from 4.5 Å into the Ir, where heights are negative, to 1.0 Å beyond the interface. The guest wasn't tried on the sites of the TiN or inside that, where it may lie lower. An optimiser of ours then relaxed on r²SCAN's forces the forms that might be lowest, and the forms and saddles of the lowest routes, aiming at 0.03 eV/Å, on 4 k-points and with a Gaussian smearing of 0.25 eV. Those runs had no spin. It passed by those of the host's hops that the potential, corrected by the case's DFT results, put about 0.3 eV or more under their route's top. Hops in which atoms pass from site to site in a ring round the cell were left out. Each relaxed hop was traced from end to end, in steps that move no atom by more than about 1 Å, so a short one may have no points but its ends and its top. No frequencies were calculated. Each energy is a single point on 25 k-points, with a search for lower electronic states, extrapolated from a smearing of 0.15 eV. There the program solves a few k-points and interpolates to the rest, and the search's trials take a coarser mesh. The other methods are such single points on r²SCAN's deciding structures, on 25 k-points, scaled to their own volume of Ir: PBEsol (480 eV, lengths × 0.9959) and RPBE (480 eV, lengths × 1.011). Lengths, charges and moments are r²SCAN's. A route is a chain of hops that carries Pd on without end, at least partly along the named direction, and its migration barrier is its highest point over that defect's lowest form. A guest and its vacancy or extra atom travel together, within about half the cell's width, so routes on which they part are left out. Each activation energy counts from the lowest state in its own cell, so where the interface binds the mover it can have a higher one than the crystal and still carry more. An activation energy adds the cost of forming that defect from the lowest state of Pd in the same cell, with the host's atoms taken from or given to the perfect crystal.", "known_errors": "In random cases without a gap, a second search, twice as hard and on another potential, changed the easiest direction's value by 0.03 eV on average (2% of the mean value), and by over 0.1 eV in 4 of 32, and the other direction's by 0.02 eV on average (1% of the mean value), and by over 0.1 eV in 3 of 32. In tests, mostly of metals' grain boundaries, a new search in a cell of about twice the area changed the easiest direction's value by 0.15 eV on average (8% of the mean value), and by over 0.1 eV in 7 of 12, and the other direction's by 0.13 eV on average (6% of the mean value), and by over 0.1 eV in 3 of 11. One ordered boundary or interface at 0 K isn't a real one, which is more disordered and has many routes.", "lab_check": "This sort missed its lab check, of activation energies along wires' interfaces. Differences between liners or caps were off by 0.39 eV, or 128% of their measured size. Real liners and caps are often amorphous, and ours are crystals.", "clean_interface": {"method": "r²SCAN", "surface_cells_of_wire_and_partner": [16, 13], "angle_between_their_shortest_lattice_vectors_deg": 13.9, "wire_strain_percent": 0, "partner_principal_strains_percent": [0.8, 0.8], "wire_thickness_A": 13.4, "partner_thickness_A": 9.4, "wire_atoms_in_a_full_layer": 16, "wire_atoms_added_at_the_interface": 0, "wires_outer_layers": [{"atoms": 16, "spacing_from_the_partners_first_layer_A": 2.2}], "pairs_across_the_interface": {"Ir-N": {"shortest_A": 3.36}, "Ir-Ti": {"shortest_A": 2.41, "within_3.61_A": {"pairs_per_nm2": 46.9, "mean_A": 2.88}}}, "work_of_separation_J_m2": 5.85, "work_of_parting_one_layer_within_the_wire_J_m2": 3.65, "found_by": "learned potentials' searches over translations and the number of the wire's atoms, with the lowest forms relaxed in r²SCAN. The orientation and termination were chosen, and the interface was kept sharp."}, "doubts": ["Some of these results are doubtful; see the notes after them."], "in_the_perfect_crystal": [{"defect": "Pd on a site", "searched": {"PET-MAD": {"starts": 5, "forms": 1}, "r²SCAN": {"forms": 1}}, "forms": [{"form": "A", "Pd": {"neighbours_A": {"Ir": [2.74, 2.74, 2.74, 2.74, 2.74, 2.74, 2.74, 2.74, 2.74, 2.74, 2.74, 2.74]}, "next_atom_beyond_those_A": 3.83, "Voronoi_volume_A3": 14.5, "from_the_nearest_Ir_site_A": 0.0, "Bader_charge_e": 0.05}, "over_the_lowest_form_eV": {"r²SCAN": 0.0}}], "lowest_form_over_the_lowest_state_of_Pd_here_eV": {"r²SCAN": 0.0, "PBEsol": 0.0, "RPBE": 0.0}}, {"defect": "Pd in place of Ir, with one Ir vacancy", "searched": {"PET-MAD": {"starts": 20, "forms": 4, "paths": 10}, "r²SCAN": {"forms": 3, "paths": 2, "further_tops_looked_at": 1}}, "forms": [{"form": "A", "Pd": {"neighbours_A": {"Ir": [2.69, 2.69, 2.69, 2.69, 2.72, 2.72, 2.77, 2.77, 2.77, 2.77, 2.83]}, "next_atom_beyond_those_A": 3.74, "Voronoi_volume_A3": 15.8, "from_the_nearest_Ir_site_A": 0.1, "Bader_charge_e": 0.05}, "emptiest_Ir_site_before_it_was_emptied": {"neighbours_A": {"Ir": [2.72, 2.72, 2.72, 2.72, 2.72, 2.72, 2.72, 2.72, 2.72, 2.72, 2.72, 2.72]}, "next_atom_beyond_those_A": 3.84, "Voronoi_volume_A3": 14.2}, "nearest_atom_to_that_site_now_A": 2.62, "Pd_to_that_A": 2.62, "over_the_lowest_form_eV": {"r²SCAN": 0.0}}, {"form": "B", "Pd": {"neighbours_A": {"Ir": [2.74, 2.74, 2.74, 2.74, 2.74, 2.74, 2.74, 2.74, 2.75, 2.75, 2.75, 2.75]}, "next_atom_beyond_those_A": 3.83, "Voronoi_volume_A3": 14.6, "from_the_nearest_Ir_site_A": 0.01, "Bader_charge_e": 0.04}, "emptiest_Ir_site_before_it_was_emptied": {"neighbours_A": {"Ir": [2.72, 2.72, 2.72, 2.72, 2.72, 2.72, 2.72, 2.72, 2.72, 2.72, 2.72, 2.72]}, "next_atom_beyond_those_A": 3.84, "Voronoi_volume_A3": 14.2}, "nearest_atom_to_that_site_now_A": 2.65, "Pd_to_that_A": 4.7, "over_the_lowest_form_eV": {"r²SCAN": 0.05}}, {"form": "C", "Pd": {"neighbours_A": {"Ir": [2.74, 2.74, 2.74, 2.74, 2.74, 2.74, 2.74, 2.74, 2.74, 2.74, 2.75, 2.8]}, "next_atom_beyond_those_A": 3.83, "Voronoi_volume_A3": 14.6, "from_the_nearest_Ir_site_A": 0.0, "Bader_charge_e": 0.06}, "emptiest_Ir_site_before_it_was_emptied": {"neighbours_A": {"Ir": [2.72, 2.72, 2.72, 2.72, 2.72, 2.72, 2.72, 2.72, 2.72, 2.72, 2.72, 2.72]}, "next_atom_beyond_those_A": 3.84, "Voronoi_volume_A3": 14.2}, "nearest_atom_to_that_site_now_A": 2.64, "Pd_to_that_A": 5.44, "over_the_lowest_form_eV": {"r²SCAN": 0.09}}], "lowest_form_over_the_lowest_state_of_Pd_here_eV": {"r²SCAN": 1.56, "PBEsol": 1.8, "RPBE": 1.47}, "main_hops": [{"hop": 1, "between_forms": ["A", "A"], "atoms_that_move_A": [["Pd", 2.53]], "Pd_at_the_top": {"neighbours_A": {"Ir": [2.5, 2.5, 2.5, 2.5, 2.96, 2.96, 2.96, 2.96]}, "next_atom_beyond_those_A": 3.57, "Voronoi_volume_A3": 18.0, "Bader_charge_e": 0.09}, "top_over_its_two_ends_eV": {"r²SCAN": [1.69, 1.69]}, "top_over_the_lowest_form_eV": {"r²SCAN": 1.69}}, {"hop": 2, "between_forms": ["A", "B"], "atoms_that_move_A": [["Ir", 2.62]], "Ir_at_the_top": {"neighbours_A": {"Ir": [2.48, 2.49, 2.49, 2.5, 2.87, 2.92, 2.92, 2.93]}, "next_atom_beyond_those_A": 3.53, "Voronoi_volume_A3": 17.7, "Bader_charge_e": 0.09}, "top_over_its_two_ends_eV": {"r²SCAN": [2.6, 2.55]}, "top_over_the_lowest_form_eV": {"r²SCAN": 2.6}}], "lowest_route_in_any_direction": {"hops_in_a_repeat": 7, "repeat_A": 2.72, "highest_hop": 2, "migration_barrier_eV": {"r²SCAN": 2.6, "PBEsol": 2.74, "RPBE": 2.44}}}, {"defect": "Pd as an interstitial, or on a site beside an interstitial Ir atom", "not_calculated": "The learned potential put this defect's forms, and any routes that it found, over 1 eV above another's."}], "at_the_interface": [{"defect": "Pd on a site", "searched": {"PET-MAD": {"starts": 28, "forms": 12}, "r²SCAN": {"forms": 8}}, "forms": [{"form": "A", "Pd": {"height_A": -1.17, "neighbours_A": {"Ti": [2.39], "Ir": [2.7, 2.71, 2.71, 2.72, 2.74, 2.74, 2.76, 2.77, 2.77]}, "next_atom_beyond_those_A": 3.45, "Voronoi_volume_A3": 14.9, "from_the_nearest_Ir_site_A": 0.05, "Bader_charge_e": -0.27}, "over_the_lowest_form_eV": {"r²SCAN": 0.0}}, {"form": "B", "Pd": {"height_A": -1.06, "neighbours_A": {"Ti": [2.54, 2.82], "Ir": [2.68, 2.73, 2.74, 2.78, 2.78, 2.79, 2.8, 2.8, 2.83]}, "next_atom_beyond_those_A": 3.22, "Voronoi_volume_A3": 15.1, "from_the_nearest_Ir_site_A": 0.03, "Bader_charge_e": -0.35}, "over_the_lowest_form_eV": {"r²SCAN": 0.04}}, {"form": "C", "Pd": {"height_A": -3.34, "neighbours_A": {"Ir": [2.71, 2.72, 2.72, 2.73, 2.73, 2.75, 2.75, 2.75, 2.76, 2.76, 2.81, 2.83]}, "next_atom_beyond_those_A": 3.8, "Voronoi_volume_A3": 14.7, "from_the_nearest_Ir_site_A": 0.02, "Bader_charge_e": 0.04}, "over_the_lowest_form_eV": {"r²SCAN": 0.06}}], "lowest_form_over_the_lowest_state_of_Pd_here_eV": {"r²SCAN": 0.0, "PBEsol": 0.0, "RPBE": 0.0}}, {"defect": "Pd in place of Ir, with one Ir vacancy", "searched": {"PET-MAD": {"starts": 292, "forms": 284, "paths": 850}, "r²SCAN": {"forms": 39, "paths": 16, "further_tops_looked_at": 11}}, "forms": [{"form": "A", "Pd": {"height_A": -1.05, "neighbours_A": {"Ti": [2.52, 2.83], "Ir": [2.7, 2.71, 2.72, 2.77, 2.8, 2.81, 2.82, 2.83, 2.84]}, "next_atom_beyond_those_A": 3.13, "Voronoi_volume_A3": 15.1, "from_the_nearest_Ir_site_A": 0.04, "Bader_charge_e": -0.37}, "emptiest_Ir_site_before_it_was_emptied": {"height_A": -3.42, "neighbours_A": {"Ir": [2.68, 2.68, 2.68, 2.69, 2.69, 2.69, 2.72, 2.72, 2.72, 2.74, 2.74, 2.74]}, "next_atom_beyond_those_A": 3.82, "Voronoi_volume_A3": 14.0}, "nearest_atom_to_that_site_now_A": 2.54, "Pd_to_that_A": 4.77, "over_the_lowest_form_eV": {"r²SCAN": 0.0}}, {"form": "B", "Pd": {"height_A": -3.33, "neighbours_A": {"Ir": [2.71, 2.72, 2.73, 2.73, 2.73, 2.74, 2.75, 2.76, 2.76, 2.76, 2.8, 2.83]}, "next_atom_beyond_those_A": 3.81, "Voronoi_volume_A3": 14.7, "from_the_nearest_Ir_site_A": 0.03, "Bader_charge_e": 0.04}, "emptiest_Ir_site_before_it_was_emptied": {"height_A": -3.42, "neighbours_A": {"Ir": [2.68, 2.68, 2.68, 2.69, 2.69, 2.69, 2.72, 2.72, 2.72, 2.74, 2.74, 2.74]}, "next_atom_beyond_those_A": 3.82, "Voronoi_volume_A3": 14.0}, "nearest_atom_to_that_site_now_A": 2.55, "Pd_to_that_A": 4.72, "over_the_lowest_form_eV": {"r²SCAN": 0.02}}, {"form": "C", "Pd": {"height_A": -1.06, "neighbours_A": {"Ti": [2.63, 2.71, 2.98], "Ir": [2.65, 2.7, 2.72, 2.76, 2.8, 2.8, 2.82, 2.85]}, "next_atom_beyond_those_A": 3.54, "Voronoi_volume_A3": 15.9, "from_the_nearest_Ir_site_A": 0.06, "Bader_charge_e": -0.48}, "emptiest_Ir_site_before_it_was_emptied": {"height_A": -1.1, "neighbours_A": {"Ti": [2.43, 3.06, 3.12], "Ir": [2.65, 2.69, 2.71, 2.74, 2.74, 2.75, 2.75, 2.76, 2.8]}, "next_atom_beyond_those_A": 3.67, "Voronoi_volume_A3": 14.6}, "nearest_atom_to_that_site_now_A": 2.26, "Pd_to_that_A": 2.78, "over_the_lowest_form_eV": {"r²SCAN": 0.79}}, {"form": "D", "Pd": {"height_A": -1.06, "neighbours_A": {"Ti": [2.45, 3.02, 3.11], "Ir": [2.66, 2.71, 2.73, 2.76, 2.78, 2.81, 2.83, 2.85, 2.85]}, "next_atom_beyond_those_A": 3.57, "Voronoi_volume_A3": 15.1, "from_the_nearest_Ir_site_A": 0.12, "Bader_charge_e": -0.33}, "emptiest_Ir_site_before_it_was_emptied": {"height_A": -1.1, "neighbours_A": {"Ti": [2.43, 3.06, 3.12], "Ir": [2.65, 2.69, 2.71, 2.74, 2.74, 2.75, 2.75, 2.76, 2.8]}, "next_atom_beyond_those_A": 3.67, "Voronoi_volume_A3": 14.6}, "nearest_atom_to_that_site_now_A": 2.23, "Pd_to_that_A": 5.42, "over_the_lowest_form_eV": {"r²SCAN": 0.89}}, {"form": "E", "Pd": {"height_A": -1.08, "neighbours_A": {"Ti": [2.42, 3.11, 3.16], "Ir": [2.67, 2.7, 2.72, 2.74, 2.75, 2.77, 2.83, 2.84]}, "next_atom_beyond_those_A": 3.59, "Voronoi_volume_A3": 16.2, "from_the_nearest_Ir_site_A": 0.1, "Bader_charge_e": -0.38}, "emptiest_Ir_site_before_it_was_emptied": {"height_A": -1.04, "neighbours_A": {"Ti": [2.63, 2.66, 3.02], "Ir": [2.66, 2.69, 2.69, 2.71, 2.74, 2.78, 2.79, 2.81, 2.82]}, "next_atom_beyond_those_A": 3.56, "Voronoi_volume_A3": 14.6}, "nearest_atom_to_that_site_now_A": 2.59, "Pd_to_that_A": 2.65, "over_the_lowest_form_eV": {"r²SCAN": 1.23}}], "lowest_form_over_the_lowest_state_of_Pd_here_eV": {"r²SCAN": 1.21, "PBEsol": 1.5, "RPBE": 1.14}, "main_hops": [{"hop": 1, "between_forms": ["C", "E"], "atoms_that_move_A": [["Pd", 2.69]], "Pd_at_the_top": {"height_A": -0.94, "neighbours_A": {"Ti": [2.33], "Ir": [2.53, 2.55, 2.63]}, "next_atom_beyond_those_A": 2.9, "Voronoi_volume_A3": 18.3, "Bader_charge_e": -0.48}, "top_over_its_two_ends_eV": {"r²SCAN": [1.65, 1.21]}, "top_over_the_lowest_form_eV": {"r²SCAN": 2.44}}, {"hop": 2, "between_forms": ["E", "D"], "atoms_that_move_A": [["Ir", 2.63]], "Ir_at_the_top": {"height_A": -0.79, "neighbours_A": {"Ti": [2.39, 2.52, 2.69], "Ir": [2.53, 2.55, 2.7]}, "next_atom_beyond_those_A": 3.1, "Voronoi_volume_A3": 17.5, "Bader_charge_e": -0.76}, "top_over_its_two_ends_eV": {"r²SCAN": [1.27, 1.61]}, "top_over_the_lowest_form_eV": {"r²SCAN": 2.5}}], "lowest_route_along_[-101]": {"hops_in_a_repeat": 25, "repeat_A": {"[-101]": 10.88, "[1-21]": 0.0}, "highest_hop": 2, "migration_barrier_eV": {"r²SCAN": 2.5, "PBEsol": 2.46, "RPBE": 2.29}}, "lowest_route_along_[1-21]": {"hops_in_a_repeat": 25, "repeat_A": {"[-101]": 5.44, "[1-21]": 9.42}, "highest_hop": 2, "migration_barrier_eV": {"r²SCAN": 2.5, "PBEsol": 2.46, "RPBE": 2.29}}}, {"defect": "Pd as an interstitial, or on a site beside an interstitial Ir atom", "not_calculated": "The learned potential put this defect's forms, and any routes that it found, over 1 eV above another's."}], "result": {"in the perfect crystal": {"carried_in_r²SCAN_by": "Pd in place of Ir, with one Ir vacancy", "activation_energy_eV": {"r²SCAN": 4.17, "PBEsol": 4.54, "RPBE": 3.91}}, "along [-101]": {"carried_in_r²SCAN_by": "Pd in place of Ir, with one Ir vacancy", "activation_energy_eV": {"r²SCAN": 3.71, "PBEsol": 3.96, "RPBE": 3.44}}, "along [1-21]": {"carried_in_r²SCAN_by": "Pd in place of Ir, with one Ir vacancy", "activation_energy_eV": {"r²SCAN": 3.71, "PBEsol": 3.96, "RPBE": 3.44}}, "segregation_energy_eV_negative_if_bound": {"r²SCAN": -0.25, "PBEsol": -0.3, "RPBE": -0.25}, "easiest_top_over_the_lowest_state_in_the_perfect_crystal_eV": {"r²SCAN": 3.46, "PBEsol": 3.66, "RPBE": 3.18}, "easiest_direction_less_the_perfect_crystal_eV": {"r²SCAN": -0.46, "PBEsol": -0.58, "RPBE": -0.48}, "agreement": "The methods agree on the sign. In r²SCAN, PBEsol and RPBE the activation energy is lower along the interface. They span 0.12 eV, or 21% of the largest.", "with_the_segregation_energy_counted": {"about": "That difference plus the segregation energy is the change in the activation energy of the flux of Pd, while it's dilute and in equilibrium with the perfect crystal. A strongly bound one soon fills its sites, and then gains less.", "easiest_direction_less_the_perfect_crystal_eV": {"r²SCAN": -0.71, "PBEsol": -0.88, "RPBE": -0.73}, "agreement": "The methods agree on the sign. In r²SCAN, PBEsol and RPBE that flux has a lower activation energy along the interface. They span 0.17 eV, or 19% of the largest."}, "log10_rates": {"about": "The common logarithm of (kT/h) exp(−E/kT), per second, with that activation energy as E. The prefactor is assumed, and entropies and correlation are left out, so it may be off by a few powers of ten.", "at_100_C": {"easiest direction": {"r²SCAN": -37.2, "PBEsol": -40.6, "RPBE": -33.6, "spread": 7.0}, "perfect crystal": {"r²SCAN": -43.4, "PBEsol": -48.4, "RPBE": -39.9, "spread": 8.5}}, "at_400_C": {"easiest direction": {"r²SCAN": -14.6, "PBEsol": -16.5, "RPBE": -12.6, "spread": 3.9}, "perfect crystal": {"r²SCAN": -18.1, "PBEsol": -20.8, "RPBE": -16.1, "spread": 4.7}}}}, "structures": {"of": "Pd in place of Ir, with one Ir vacancy, at the interface, relaxed in r²SCAN", "cell_A": [[10.8748, 0.0, 0.0], [-5.4374, 9.4178, 0.0], [5.4374, -3.1393, 22.7769]], "interface_at_z_A": 11.39, "symbols": "N N N N N N N N N N N N N Ti Ti Ti Ti Ti Ti Ti Ti Ti Ti Ti Ti Ti Ir Ir Ir Ir Ir Ir Ir Ir Ir Ir Ir Ir Ir Ir Ir Ir Ti Ti Ti Ti Ti Ti Ti Ti Ti Ti Ti Ti Ti N N N N N N N N N N N N N Ti Ti Ti Ti Ti Ti Ti Ti Ti Ti Ti Ti Ti N N N N N N N N N N N N N Ti Ti Ti Ti Ti Ti Ti Ti Ti Ti Ti Ti Ti Ir Ir Ir Ir Ir Ir Ir Ir Ir Ir Ir Ir Ir Ir Ir Ir Ir Ir Ir Ir Ir Ir Ir Ir Ir Ir Ir Ir Ir Ir Ir Ir Ir Ir Ir Ir Ir Ir Ir Ir Ir Ir Ir Ir Ir Ir Ir Ir Ir Ir Ir Ir Ir Ir Ir Ir Ir Ir Ir Ir Ir Ir Ir Ir Ir Ir Ir Ir Ir Ir Ir Ir Ir Ir Ir Ir Ir Ir Pd", "lowest_form_A": [[10.06, 3.41, 18.51], [12.15, 1.18, 18.54], [2.07, 4.09, 18.52], [14.24, -1.0, 18.51], [4.22, 1.89, 18.58], [4.96, 4.81, 18.58], [-0.0, 6.28, 18.48], [6.3, -0.26, 18.52], [7.12, 2.71, 18.58], [7.94, 5.58, 18.52], [8.32, -2.42, 18.51], [9.21, 0.51, 18.54], [11.26, -1.7, 18.54], [8.82, 2.23, 19.69], [10.87, -0.0, 19.68], [11.68, 2.86, 19.7], [12.95, -2.13, 19.7], [2.96, 0.66, 19.69], [3.66, 3.53, 19.69], [9.62, 5.13, 19.69], [5.07, -1.48, 19.69], [5.98, 1.4, 19.69], [6.66, 4.48, 19.69], [1.62, 5.77, 19.69], [8.0, -0.73, 19.7], [4.53, 6.53, 19.69], [-0.0, 6.28, 21.84], [4.01, -0.76, 21.88], [2.68, 1.65, 21.89], [1.41, 3.98, 21.88], [2.77, 6.32, 21.88], [6.72, -0.77, 21.88], [5.36, 1.6, 22.01], [4.14, 3.97, 22.01], [5.53, 6.27, 21.89], [9.54, -0.8, 21.83], [8.1, 1.49, 21.89], [6.81, 3.85, 22.01], [8.18, 6.21, 21.88], [12.23, -0.75, 21.83], [10.84, 1.55, 21.83], [9.53, 3.86, 21.88], [7.49, 7.19, 12.49], [9.62, 4.92, 12.43], [4.92, -1.4, 12.44], [0.89, 2.87, 12.5], [1.81, 5.84, 12.42], [7.93, -0.67, 12.5], [2.84, 0.72, 12.49], [3.82, 3.64, 12.49], [4.64, 6.55, 12.48], [10.87, -0.01, 12.5], [5.84, 1.48, 12.5], [6.69, 4.29, 12.5], [8.8, 2.12, 12.48], [-1.68, 6.71, 13.57], [0.46, 4.59, 13.57], [1.23, 7.5, 13.57], [2.54, 2.4, 13.67], [3.37, 5.31, 13.66], [9.6, -1.19, 13.65], [4.58, 0.25, 13.63], [5.44, 3.14, 13.71], [6.26, 6.0, 13.68], [12.54, -0.51, 13.64], [7.52, 0.99, 13.68], [8.37, 3.84, 13.66], [10.48, 1.69, 13.65], [7.95, 5.54, 14.84], [10.05, 3.38, 14.84], [0.0, 6.27, 14.76], [12.14, 1.19, 14.87], [2.1, 4.1, 14.83], [2.92, 7.01, 14.84], [3.34, -0.98, 14.84], [4.19, 1.92, 14.86], [5.01, 4.82, 14.86], [11.28, -1.7, 14.87], [6.26, -0.25, 14.83], [7.12, 2.66, 14.87], [9.2, 0.49, 14.87], [9.63, 5.07, 16.06], [11.72, 2.9, 16.08], [1.67, 5.8, 16.06], [2.94, 0.7, 16.09], [3.76, 3.61, 16.11], [4.58, 6.52, 16.1], [5.02, -1.46, 16.06], [5.86, 1.44, 16.11], [6.69, 4.35, 16.11], [12.96, -2.19, 16.08], [7.94, -0.72, 16.08], [8.79, 2.18, 16.1], [10.87, -0.0, 16.09], [8.37, 3.87, 17.34], [10.47, 1.7, 17.31], [0.42, 4.59, 17.32], [12.55, -0.5, 17.32], [2.51, 2.4, 17.33], [3.33, 5.3, 17.34], [9.2, 6.75, 17.32], [4.61, 0.23, 17.34], [5.44, 3.14, 17.38], [6.26, 6.04, 17.33], [6.68, -1.93, 17.32], [7.54, 0.97, 17.33], [9.61, -1.2, 17.32], [-4.08, 8.65, 1.39], [-0.03, 1.57, 1.4], [-1.41, 3.93, 1.41], [-2.73, 6.32, 1.4], [-1.34, 8.67, 1.41], [2.7, 1.57, 1.37], [1.32, 3.9, 1.4], [-0.0, 6.28, 1.45], [1.39, 8.62, 1.4], [5.46, 1.57, 1.37], [4.06, 3.9, 1.37], [2.74, 6.24, 1.41], [4.08, 8.62, 1.4], [8.16, 1.56, 1.37], [6.78, 3.95, 1.37], [5.44, 6.29, 1.37], [-2.72, 7.87, 3.61], [1.35, 0.8, 3.59], [-0.02, 3.14, 3.62], [-1.37, 5.51, 3.62], [0.0, 7.86, 3.62], [4.07, 0.8, 3.6], [2.71, 3.14, 3.6], [1.35, 5.49, 3.62], [2.72, 7.84, 3.61], [6.79, 0.79, 3.6], [5.43, 3.14, 3.6], [4.08, 5.49, 3.6], [5.44, 7.85, 3.59], [9.5, 0.78, 3.59], [8.14, 3.14, 3.61], [6.79, 5.5, 3.6], [-1.36, 7.07, 5.85], [2.71, 0.0, 5.82], [1.34, 2.35, 5.82], [-0.02, 4.73, 5.85], [1.34, 7.06, 5.85], [5.44, -0.0, 5.82], [4.07, 2.35, 5.82], [2.7, 4.71, 5.82], [4.07, 7.07, 5.82], [8.16, 0.01, 5.82], [6.79, 2.37, 5.82], [5.42, 4.72, 5.82], [6.78, 7.08, 5.82], [10.87, 0.01, 5.82], [9.51, 2.37, 5.81], [8.15, 4.74, 5.82], [4.1, -0.77, 7.99], [2.72, 1.58, 8.04], [1.34, 3.89, 8.0], [2.72, 6.25, 8.0], [6.82, -0.76, 8.01], [5.46, 1.58, 8.03], [4.06, 3.9, 8.05], [5.41, 6.27, 8.04], [9.52, -0.8, 8.04], [8.14, 1.6, 8.04], [6.77, 3.95, 8.04], [8.11, 6.31, 8.0], [12.24, -0.75, 8.04], [10.84, 1.58, 8.04], [9.46, 3.95, 8.0], [1.23, 5.52, 10.06], [0.04, 7.75, 10.06], [2.64, 3.14, 10.32], [4.02, 5.45, 10.31], [2.71, 7.78, 10.27], [6.88, 0.78, 10.33], [5.43, 3.17, 10.35], [6.76, 5.56, 10.33], [5.46, 7.88, 10.35], [9.51, 0.77, 10.35], [8.12, 3.22, 10.32], [-1.31, 5.6, 10.07], [-2.68, 7.9, 10.27], [1.31, 0.81, 10.35], [-0.09, 3.18, 10.27], [4.15, 0.79, 10.34]], "top_of_the_easiest_route_A": [[10.06, 3.41, 18.51], [12.15, 1.18, 18.54], [2.07, 4.09, 18.52], [14.24, -1.0, 18.51], [4.22, 1.89, 18.58], [4.96, 4.81, 18.58], [-0.0, 6.28, 18.48], [6.3, -0.26, 18.52], [7.12, 2.71, 18.58], [7.94, 5.58, 18.52], [8.32, -2.42, 18.51], [9.21, 0.51, 18.54], [11.26, -1.7, 18.54], [8.82, 2.23, 19.69], [10.87, -0.0, 19.68], [11.68, 2.86, 19.7], [12.95, -2.13, 19.7], [2.96, 0.66, 19.69], [3.66, 3.53, 19.69], [9.62, 5.13, 19.69], [5.07, -1.48, 19.69], [5.98, 1.4, 19.69], [6.66, 4.48, 19.69], [1.62, 5.77, 19.69], [8.0, -0.73, 19.7], [4.53, 6.53, 19.69], [-0.0, 6.28, 21.84], [4.01, -0.76, 21.88], [2.68, 1.65, 21.89], [1.41, 3.98, 21.88], [2.77, 6.32, 21.88], [6.72, -0.77, 21.88], [5.36, 1.6, 22.01], [4.14, 3.97, 22.01], [5.53, 6.27, 21.89], [9.54, -0.8, 21.83], [8.1, 1.49, 21.89], [6.81, 3.85, 22.01], [8.18, 6.21, 21.88], [12.23, -0.75, 21.83], [10.84, 1.55, 21.83], [9.53, 3.86, 21.88], [7.43, 7.22, 12.51], [9.52, 4.97, 12.5], [4.84, -1.4, 12.48], [0.84, 2.93, 12.28], [1.65, 5.88, 12.49], [7.79, -0.66, 12.51], [2.85, 0.75, 12.47], [3.77, 3.67, 12.49], [4.57, 6.58, 12.48], [10.8, 0.06, 12.38], [5.76, 1.47, 12.52], [6.62, 4.31, 12.5], [8.68, 2.12, 12.52], [-1.75, 6.72, 13.62], [0.38, 4.6, 13.57], [1.15, 7.53, 13.64], [2.48, 2.44, 13.62], [3.29, 5.34, 13.63], [9.54, -1.16, 13.62], [4.52, 0.26, 13.68], [5.38, 3.15, 13.7], [6.19, 6.03, 13.67], [12.46, -0.47, 13.6], [7.44, 0.97, 13.72], [8.29, 3.83, 13.68], [10.42, 1.71, 13.67], [7.88, 5.55, 14.86], [10.01, 3.37, 14.84], [-0.07, 6.29, 14.81], [12.08, 1.23, 14.81], [2.03, 4.11, 14.8], [2.88, 7.02, 14.84], [3.28, -0.96, 14.85], [4.14, 1.94, 14.86], [4.95, 4.84, 14.86], [11.22, -1.66, 14.84], [6.21, -0.24, 14.86], [7.05, 2.67, 14.87], [9.15, 0.48, 14.85], [9.59, 5.07, 16.07], [11.69, 2.9, 16.07], [1.64, 5.8, 16.06], [2.89, 0.72, 16.09], [3.72, 3.62, 16.1], [4.55, 6.53, 16.09], [4.97, -1.45, 16.08], [5.82, 1.46, 16.12], [6.65, 4.35, 16.11], [12.92, -2.18, 16.08], [7.91, -0.71, 16.09], [8.76, 2.18, 16.1], [10.84, 0.01, 16.08], [8.36, 3.88, 17.34], [10.45, 1.7, 17.3], [0.41, 4.59, 17.32], [12.53, -0.5, 17.31], [2.49, 2.4, 17.32], [3.32, 5.3, 17.34], [9.18, 6.75, 17.33], [4.59, 0.23, 17.34], [5.42, 3.14, 17.38], [6.24, 6.05, 17.33], [6.67, -1.93, 17.33], [7.53, 0.98, 17.34], [9.59, -1.2, 17.32], [-4.04, 8.65, 1.39], [0.02, 1.55, 1.39], [-1.36, 3.91, 1.41], [-2.69, 6.31, 1.4], [-1.3, 8.66, 1.41], [2.74, 1.56, 1.37], [1.36, 3.89, 1.41], [0.04, 6.27, 1.45], [1.44, 8.6, 1.4], [5.5, 1.56, 1.37], [4.1, 3.9, 1.37], [2.77, 6.24, 1.41], [4.14, 8.61, 1.39], [8.2, 1.55, 1.37], [6.82, 3.94, 1.37], [5.48, 6.28, 1.37], [-2.65, 7.85, 3.6], [1.42, 0.78, 3.59], [0.04, 3.12, 3.61], [-1.31, 5.48, 3.62], [0.07, 7.85, 3.62], [4.15, 0.79, 3.6], [2.78, 3.12, 3.61], [1.42, 5.47, 3.61], [2.79, 7.83, 3.61], [6.86, 0.77, 3.6], [5.51, 3.13, 3.59], [4.15, 5.48, 3.61], [5.51, 7.83, 3.6], [9.57, 0.76, 3.6], [8.21, 3.12, 3.6], [6.86, 5.48, 3.6], [-1.27, 7.05, 5.82], [2.82, -0.02, 5.81], [1.44, 2.32, 5.8], [0.07, 4.68, 5.82], [1.46, 7.05, 5.82], [5.55, -0.01, 5.83], [4.17, 2.33, 5.81], [2.8, 4.68, 5.82], [4.16, 7.05, 5.83], [8.26, -0.0, 5.83], [6.89, 2.35, 5.83], [5.52, 4.7, 5.82], [6.88, 7.05, 5.82], [10.96, -0.02, 5.82], [9.6, 2.34, 5.83], [8.23, 4.69, 5.84], [0.14, 6.24, 8.02], [4.24, -0.79, 8.02], [2.84, 1.55, 8.02], [1.46, 3.86, 7.99], [2.83, 6.22, 8.04], [6.95, -0.77, 8.03], [5.56, 1.56, 8.03], [4.18, 3.88, 8.02], [5.53, 6.25, 8.06], [9.64, -0.8, 8.04], [8.28, 1.57, 8.1], [6.88, 3.92, 8.03], [8.26, 6.28, 8.02], [12.35, -0.79, 8.04], [10.98, 1.54, 8.03], [9.61, 3.89, 8.09], [1.38, 5.29, 10.18], [0.26, 7.77, 10.23], [4.33, 0.73, 10.35], [2.8, 3.06, 10.25], [4.17, 5.42, 10.31], [7.03, 0.79, 10.37], [5.51, 3.12, 10.36], [6.91, 5.6, 10.35], [5.63, 7.88, 10.33], [8.15, 3.3, 10.31], [-1.23, 5.57, 10.2], [-2.52, 7.87, 10.32], [1.59, 0.72, 10.22], [-0.58, 2.01, 10.59], [2.96, 7.8, 10.33]]}, "notes_on_the_results": {"doubts": ["For Pd in place of Ir, with one Ir vacancy, at the interface: the host can rebuild around it into a structure that is 0.97 eV lower in r²SCAN, at the relaxations' settings. That was set aside, so its forms here are only metastable, and a route through rebuilt ones might have a lower top."]}, "run_times": ["search for forms and paths on the learned potential PET-MAD, 18 runs (107 to 187 atoms): 2 to 2,451 s each on 8 vCPUs (AMD EPYC, Intel Xeon).", "search for forms and paths on the learned potential PET-MAD, 2 runs (186 to 188 atoms): 10,790 to 12,498 s each on 16 vCPUs (AMD EPYC).", "force constants on the learned potential PET-MAD, from which DFT's optimiser starts, 23 runs (186 to 187 atoms): 58 to 381 s each on 8 vCPUs (AMD EPYC, Intel Xeon).", "r²SCAN relaxations of forms, paths and saddles in the DFT code, 24 runs (186 to 187 atoms): 24 to 229 s each on one H100.", "r²SCAN single point, with a search for lower electronic states, in the DFT code, 16 runs (107 to 187 atoms): 42 to 102 s each on one H100.", "PBEsol stresses of the perfect crystal, for its lattice, in the DFT code (1 atoms): 5 s on 16 vCPUs (AMD EPYC).", "PBEsol single point, with a search for lower electronic states, in the DFT code, 10 runs (107 to 187 atoms): 23 to 79 s each on one H100.", "RPBE stresses of the perfect crystal, for its lattice, in the DFT code (1 atoms): 5 s on 16 vCPUs (AMD EPYC).", "RPBE single point, with a search for lower electronic states, in the DFT code, 10 runs (107 to 187 atoms): 23 to 48 s each on one H100.", "r²SCAN single point, with a search for lower electronic states, in the DFT code, 2 runs (108 to 187 atoms): 49 to 126 s each on one H200.", "PBEsol single point, with a search for lower electronic states, in the DFT code, 2 runs (108 to 187 atoms): 20 to 70 s each on one H200.", "RPBE single point, with a search for lower electronic states, in the DFT code, 2 runs (108 to 187 atoms): 27 to 78 s each on one H200.", "r²SCAN relaxations of forms, paths and saddles in the DFT code, 5 runs (107 to 108 atoms): 485 to 994 s each on 8 vCPUs (AMD EPYC 9755)."]}